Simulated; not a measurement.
{"material": "P4₂/mnm MgF₂(110) on I-42d CdGeAs₂(101)", "family": "junctions of semiconductors and insulators", "design": {"substrate": "CdGeAs2", "film": "MgF2", "fit": 1}, "method": "One abrupt interface between two stoichiometric slabs in vacuum, at 0 K, with the film strained to the substrate. Indices are on the axes of each space group's standard setting. Each crystal was relaxed beforehand in r²SCAN+rVV10 in VASP. The learned potential PET-MAD ranked its faces and endings, and with D3 chose the arrangement, and but for magnetic metals and some other magnets set the film's thinning and inner displacements and each slab's far face, which DFT holds as they are. r²SCAN+rVV10 in our DFT code (PAW, 480 eV, dipole correction) relaxed up to 6 Å on each side of the interface, and the same atoms of each slab alone, for up to three pairs of endings. The values are those of the pair with the highest work of separation less the cost of its two cuts, which is the potential's less what the bare slabs gain in DFT. Band edges are those of the unstrained bulk crystals in HSE06, plus any spin–orbit shift from r²SCAN in VASP, lined up by the atoms' potentials in each slab's middle, and followed to the interface along any field there.", "check_against_measurements": {"summary": "The valence offsets were compared with published measurements on 103 pairs, whatever face was measured, and the conduction offsets on 40, many of them derived from measured gaps. They were 0.91 and 0.93 eV off (root mean square). Half of the valence offsets were within 0.38 eV, but 19 missed by over 1 eV, and the worst by 3.9 eV. Sorted afterwards, those with a face that is said to be made neutral by a partly filled plane, or with a warning of a field, did no better than predicting no change, and those with a gap of over 6 eV were about 1.2 eV off. The work and the dipole are unchecked. About a fifth of the library was added after this comparison: most of its magnets, ordered alloys and semimetals, every crystal of over 24 atoms, and those with Pr, Nd or a noble gas.", "properties": {"valence offset": {"bar": "missed, with a mean error in a change of 0.92 eV, against a bar of 0.35 and 1.76 for predicting no change", "least_change_taken_as_resolved": "0.95 eV"}, "conduction offset": {"bar": "missed, with a mean error in a change of 0.70 eV, against a bar of 0.35 and 1.42 for predicting no change", "least_change_taken_as_resolved": "0.95 eV"}}}, "known_limit": "Our DFT code often warns that a k-mesh, which is shifted off Γ, lacks the crystal's symmetry. For 107 bulk crystals with that warning, the HSE06 gaps were within 0.1 eV of VASP's. Its effect on the slabs is untested.", "warnings": ["Nothing tests how far the two crystals would react in time, or whether this interface could be grown. Other faces, endings or oxygen contents can give very different values."], "caution": "Some of these results are doubtful; see the notes after them.", "substrate": {"formula": "CdGeAs2", "space_group": "I-42d", "lattice_lengths_A": [5.96, 5.96, 11.266], "face": "(101)", "cells_in_the_ending": 2, "outer_planes_before_relaxing": "Cd, As at 0.7 Å, Cd at 1.3 Å, As₂ at 2.1 Å", "on_the_relaxed_bare_face": "each element's outermost atom lies at a depth of 0.0 Å for As, 0.5 Å for Cd and 2.1 Å for Ge", "hse06_gap_eV": 0.45, "r2scan_rvv10_gap_without_spin_orbit_coupling_eV": 0.15, "spin_orbit_coupling_included": true, "bare_ionisation_energy_eV": 4.88, "bare_electron_affinity_eV": 4.42}, "film": {"formula": "MgF2", "space_group": "P4_2/mnm", "lattice_lengths_A": [4.586, 4.586, 3.027], "face": "(110)", "cells_in_the_ending": 1, "outer_planes_before_relaxing": "F, Mg₂F₂ at 1.3 Å, F at 2.6 Å", "on_the_relaxed_bare_face": "each element's outermost atom lies at a depth of 0.0 Å for F and 1.2 Å for Mg", "note": "The lattice lengths are the unstrained crystal's, and the bare levels the strained film's.", "hse06_gap_eV": 9.63, "r2scan_rvv10_gap_without_spin_orbit_coupling_eV": 8.14, "spin_orbit_coupling_included": false, "bare_ionisation_energy_eV": 11.54, "bare_electron_affinity_eV": 1.91}, "fit": "4 cells of MgF₂(110) on 2 of CdGeAs₂(101), with [001] along [010], in 76.0 Å² and 224 atoms; the film is strained by −1.5% and −1.8% in the plane and +0.7% along its normal", "values": {"valence_offset_eV": -6.68, "conduction_offset_eV": 2.5, "work_of_separation_J_per_m2": 0.39, "shortest_distance_across_A": 2.39, "interface_dipole_eV": -0.02, "alignment": "straddling (type I), with the lower conduction edge in CdGeAs₂ and the higher valence edge in CdGeAs₂"}, "standard_errors": {}, "definitions": {"valence_offset_eV": "The film's valence edge less the substrate's.", "conduction_offset_eV": "The film's conduction edge less the substrate's.", "work_of_separation_J_per_m2": "The energy to part the interface into two relaxed slabs, with the film still strained.", "shortest_distance_across_A": "The shortest distance between an atom of the substrate and one of the film.", "interface_dipole_eV": "How far joining raises the film's levels against the substrate's, from where a common vacuum level puts them."}, "search": ["the learned potential PET-MAD, with D3's dispersion, relaxed 32 placings, and has a work of separation of 0.44 J/m² for this one", "CdGeAs₂(101) is made neutral by a partly filled outer plane, and ends, before relaxing and in 2 cells of its face, in Cd, As at 0.7 Å, Cd at 1.3 Å, As₂ at 2.1 Å", "MgF₂ ends, before relaxing and in one cell of its face, in F, Mg₂F₂ at 1.3 Å, F at 2.6 Å"], "other_endings": [], "bonding": "shortest distance across 2.39 Å (F–Cd, the film's atom first); contacts within 1.17 times their covalent radii and 0.7 Å of both atoms' shortest: Mg–As 1.3 per nm² at 2.78 Å", "structure": {"cell_A": [[5.96, 0.0, 0.0], [0.0, 12.745, 0.0], [0.0, 0.0, 60.48]], "symbols": "Cd As Cd As As Ge Ge As As Ge Ge As As Cd Cd As As Cd Cd As As Ge Ge As As Ge Ge As As Cd Cd As As Cd Cd As As Ge Ge As As Ge Ge As As Cd Cd As As Cd Cd As As Ge Ge As As Ge Ge As As Cd Cd As As Cd Cd As As Ge Ge As As Ge Ge As As Cd As Cd F Mg Mg F F F F Mg Mg F F F F Mg Mg F F F F Mg Mg F F F F Mg Mg F F F F Mg Mg F F F F Mg Mg F F F F Mg Mg F F F F Mg Mg F F F F Mg Mg F F F F Mg Mg F F F F Mg Mg F F F F Mg Mg F F F F Mg Mg F F F F Mg Mg F F F F Mg Mg F F F F Mg Mg F F F F Mg Mg F F F F Mg Mg F F F F Mg Mg F F F F Mg Mg F F F F Mg Mg F F F F Mg Mg F F F F Mg Mg F F F", "substrate_atoms": 80, "positions_from_the_learned_potential_A": [[2.91, 5.74, 7.27], [0.98, 7.26, 6.79], [2.51, 9.0, 8.06], [1.27, 11.3, 8.31], [4.72, 4.45, 8.47], [2.65, 0.14, 9.46], [0.04, 6.52, 8.91], [4.61, 8.47, 9.58], [1.61, 2.26, 9.28], [5.91, 10.43, 10.19], [3.03, 4.04, 10.23], [4.54, 12.38, 10.81], [1.52, 5.92, 10.78], [0.11, 1.72, 11.45], [2.96, 7.97, 11.57], [1.3, 9.92, 12.19], [4.32, 3.53, 12.22], [2.98, 11.85, 12.86], [5.96, 5.48, 12.86], [1.49, 1.13, 13.67], [4.47, 7.5, 13.67], [2.98, 2.99, 14.18], [5.96, 9.36, 14.18], [4.64, 11.3, 14.84], [1.66, 4.93, 14.84], [5.96, 0.5, 15.49], [2.98, 6.87, 15.49], [4.47, 2.36, 16.0], [1.49, 8.73, 16.0], [5.96, 4.38, 16.81], [2.98, 10.76, 16.81], [1.32, 12.7, 17.47], [4.3, 6.33, 17.47], [2.98, 1.89, 18.13], [5.96, 8.27, 18.13], [1.49, 3.92, 18.94], [4.47, 10.29, 18.94], [2.98, 5.78, 19.44], [5.96, 12.15, 19.44], [4.64, 1.35, 20.1], [1.66, 7.72, 20.1], [5.96, 3.29, 20.76], [2.98, 9.66, 20.76], [4.47, 5.15, 21.27], [1.49, 11.52, 21.27], [5.96, 7.17, 22.08], [2.98, 0.8, 22.08], [1.32, 2.74, 22.74], [4.3, 9.11, 22.74], [2.98, 4.68, 23.4], [5.96, 11.05, 23.4], [1.49, 6.7, 24.21], [4.47, 0.33, 24.21], [2.98, 8.56, 24.71], [5.96, 2.19, 24.71], [4.64, 4.13, 25.37], [1.66, 10.51, 25.37], [5.96, 6.07, 26.03], [2.98, 12.45, 26.03], [4.47, 7.94, 26.54], [1.49, 1.56, 26.54], [5.96, 9.96, 27.35], [2.98, 3.59, 27.35], [1.35, 5.55, 27.95], [4.27, 11.89, 28.04], [3.09, 7.36, 28.77], [0.05, 1.03, 28.69], [1.57, 9.45, 29.4], [4.53, 3.08, 29.37], [2.93, 11.39, 30.07], [0.04, 4.99, 29.91], [4.61, 6.78, 30.91], [1.59, 0.56, 30.77], [5.65, 8.91, 30.73], [2.99, 2.58, 31.21], [4.24, 10.44, 31.93], [1.81, 4.7, 31.57], [5.52, 12.7, 32.47], [4.09, 2.01, 33.29], [5.86, 3.8, 32.97], [0.28, 2.27, 53.69], [0.28, 11.82, 52.25], [1.77, 2.26, 52.53], [1.77, 0.29, 52.48], [1.77, 10.6, 52.46], [0.28, 2.25, 51.11], [0.28, 11.83, 50.35], [0.28, 2.26, 49.13], [1.77, 11.82, 49.04], [1.77, 9.9, 49.09], [1.77, 1.0, 49.08], [0.28, 11.82, 47.77], [0.28, 2.26, 47.1], [0.28, 11.82, 45.8], [1.77, 2.26, 45.8], [1.77, 0.34, 45.81], [1.77, 10.56, 45.8], [0.28, 2.26, 44.51], [0.28, 11.82, 43.83], [0.28, 2.26, 42.54], [1.77, 11.82, 42.54], [1.77, 9.9, 42.54], [1.77, 1.0, 42.53], [0.28, 11.82, 41.24], [0.28, 2.26, 40.57], [0.28, 11.82, 39.24], [1.79, 2.26, 39.31], [1.77, 0.33, 39.22], [1.77, 10.55, 39.26], [0.3, 2.27, 38.05], [0.3, 11.71, 37.22], [0.28, 2.24, 36.18], [1.78, 11.82, 35.85], [1.76, 9.84, 35.74], [1.75, 1.02, 35.95], [0.26, 11.92, 34.62], [0.28, 8.64, 53.69], [0.28, 5.45, 52.25], [1.77, 8.63, 52.53], [1.77, 6.66, 52.48], [1.77, 4.23, 52.46], [0.28, 8.63, 51.11], [0.28, 5.45, 50.35], [0.28, 8.63, 49.13], [1.77, 5.45, 49.04], [1.77, 3.53, 49.09], [1.77, 7.37, 49.08], [0.28, 5.44, 47.77], [0.28, 8.64, 47.1], [0.28, 5.45, 45.8], [1.77, 8.63, 45.8], [1.77, 6.71, 45.81], [1.77, 4.18, 45.8], [0.28, 8.63, 44.51], [0.28, 5.45, 43.83], [0.28, 8.63, 42.54], [1.77, 5.45, 42.54], [1.77, 3.52, 42.54], [1.77, 7.37, 42.53], [0.28, 5.44, 41.24], [0.28, 8.64, 40.57], [0.28, 5.45, 39.25], [1.77, 8.64, 39.32], [1.77, 6.72, 39.26], [1.77, 4.19, 39.25], [0.29, 8.64, 37.99], [0.3, 5.52, 37.24], [0.29, 8.62, 36.1], [1.78, 5.43, 35.86], [1.74, 3.47, 35.86], [1.77, 7.41, 35.8], [0.23, 5.38, 34.67], [3.26, 2.27, 53.69], [3.26, 11.82, 52.25], [4.75, 2.26, 52.53], [4.75, 0.29, 52.48], [4.75, 10.6, 52.46], [3.26, 2.25, 51.11], [3.26, 11.83, 50.35], [3.26, 2.26, 49.13], [4.75, 11.82, 49.04], [4.75, 9.9, 49.09], [4.75, 1.0, 49.08], [3.26, 11.82, 47.77], [3.26, 2.26, 47.1], [3.26, 11.82, 45.8], [4.75, 2.26, 45.8], [4.75, 0.34, 45.81], [4.75, 10.56, 45.8], [3.26, 2.26, 44.51], [3.26, 11.82, 43.83], [3.26, 2.26, 42.54], [4.75, 11.82, 42.54], [4.75, 9.9, 42.54], [4.75, 1.0, 42.53], [3.26, 11.82, 41.24], [3.26, 2.26, 40.57], [3.26, 11.81, 39.25], [4.74, 2.26, 39.29], [4.75, 0.33, 39.21], [4.76, 10.55, 39.25], [3.24, 2.28, 37.96], [3.24, 11.71, 37.25], [3.27, 2.25, 35.96], [4.74, 11.81, 35.91], [4.77, 9.84, 35.79], [4.79, 0.99, 36.1], [3.28, 11.85, 34.69], [3.26, 8.64, 53.69], [3.26, 5.45, 52.25], [4.75, 8.63, 52.53], [4.75, 6.66, 52.48], [4.75, 4.23, 52.46], [3.26, 8.63, 51.11], [3.26, 5.45, 50.35], [3.26, 8.63, 49.13], [4.75, 5.45, 49.04], [4.75, 3.53, 49.09], [4.75, 7.37, 49.08], [3.26, 5.44, 47.77], [3.26, 8.64, 47.1], [3.26, 5.45, 45.8], [4.75, 8.63, 45.8], [4.75, 6.71, 45.81], [4.75, 4.18, 45.8], [3.26, 8.63, 44.51], [3.26, 5.45, 43.83], [3.26, 8.63, 42.54], [4.75, 5.45, 42.54], [4.75, 3.52, 42.54], [4.75, 7.37, 42.53], [3.26, 5.44, 41.24], [3.26, 8.64, 40.57], [3.26, 5.45, 39.26], [4.75, 8.64, 39.31], [4.75, 6.72, 39.24], [4.75, 4.19, 39.23], [3.26, 8.65, 37.96], [3.23, 5.5, 37.27], [3.26, 8.65, 36.05], [4.72, 5.44, 35.94], [4.79, 3.5, 36.08], [4.76, 7.41, 35.85], [3.29, 5.39, 34.69]], "relaxed_positions_A": [[2.91, 5.74, 7.27], [0.98, 7.26, 6.79], [2.51, 9.0, 8.06], [1.27, 11.3, 8.31], [4.72, 4.45, 8.47], [2.65, 0.14, 9.46], [0.04, 6.52, 8.91], [4.61, 8.47, 9.58], [1.61, 2.26, 9.28], [5.91, 10.43, 10.19], [3.03, 4.04, 10.23], [4.54, 12.38, 10.81], [1.52, 5.92, 10.78], [0.11, 1.72, 11.45], [2.96, 7.97, 11.57], [1.3, 9.92, 12.19], [4.32, 3.53, 12.22], [2.98, 11.85, 12.86], [5.96, 5.48, 12.86], [1.49, 1.13, 13.67], [4.47, 7.5, 13.67], [2.98, 2.99, 14.18], [5.96, 9.36, 14.18], [4.64, 11.3, 14.84], [1.66, 4.93, 14.84], [5.96, 0.5, 15.49], [2.98, 6.87, 15.49], [4.47, 2.36, 16.0], [1.49, 8.73, 16.0], [5.96, 4.38, 16.81], [2.98, 10.76, 16.81], [1.32, 12.7, 17.47], [4.3, 6.33, 17.47], [2.98, 1.89, 18.13], [5.96, 8.27, 18.13], [1.49, 3.92, 18.94], [4.47, 10.29, 18.94], [2.98, 5.78, 19.44], [5.96, 12.15, 19.44], [4.64, 1.35, 20.1], [1.66, 7.72, 20.1], [5.96, 3.29, 20.76], [2.98, 9.66, 20.76], [4.47, 5.15, 21.27], [1.49, 11.52, 21.27], [5.96, 7.17, 22.08], [2.98, 0.8, 22.08], [1.32, 2.74, 22.74], [4.3, 9.11, 22.74], [2.98, 4.68, 23.4], [5.96, 11.05, 23.4], [1.49, 6.7, 24.21], [4.47, 0.33, 24.21], [2.98, 8.56, 24.71], [5.96, 2.19, 24.71], [4.64, 4.13, 25.37], [1.66, 10.51, 25.37], [5.96, 6.07, 26.03], [2.98, 12.45, 26.03], [4.47, 7.94, 26.54], [1.49, 1.56, 26.54], [5.96, 9.96, 27.35], [2.98, 3.59, 27.35], [1.34, 5.56, 27.96], [4.29, 11.9, 28.04], [3.1, 7.37, 28.76], [0.06, 1.05, 28.69], [1.6, 9.47, 29.41], [4.54, 3.09, 29.39], [2.96, 11.42, 30.04], [0.05, 5.0, 29.92], [4.63, 6.8, 30.9], [1.62, 0.58, 30.76], [5.67, 8.93, 30.71], [3.01, 2.59, 31.23], [4.26, 10.47, 31.9], [1.82, 4.7, 31.59], [5.56, 12.71, 32.43], [4.09, 1.99, 33.31], [5.86, 3.76, 32.96], [0.26, 2.26, 53.7], [0.26, 11.81, 52.26], [1.75, 2.25, 52.54], [1.75, 0.28, 52.49], [1.75, 10.59, 52.47], [0.26, 2.24, 51.12], [0.26, 11.82, 50.35], [0.26, 2.25, 49.13], [1.75, 11.81, 49.04], [1.75, 9.89, 49.1], [1.75, 0.98, 49.09], [0.26, 11.81, 47.78], [0.26, 2.25, 47.11], [0.26, 11.81, 45.81], [1.75, 2.25, 45.81], [1.75, 0.33, 45.82], [1.75, 10.55, 45.81], [0.26, 2.25, 44.52], [0.26, 11.81, 43.84], [0.26, 2.25, 42.55], [1.75, 11.81, 42.55], [1.75, 9.89, 42.55], [1.75, 0.99, 42.54], [0.26, 11.81, 41.25], [0.26, 2.25, 40.57], [0.27, 11.81, 39.23], [1.77, 2.25, 39.3], [1.75, 0.32, 39.25], [1.75, 10.54, 39.28], [0.28, 2.26, 38.05], [0.28, 11.7, 37.24], [0.25, 2.23, 36.15], [1.76, 11.81, 35.84], [1.73, 9.83, 35.79], [1.73, 1.0, 35.96], [0.24, 11.89, 34.63], [0.26, 8.63, 53.7], [0.26, 5.44, 52.26], [1.75, 8.62, 52.54], [1.75, 6.65, 52.49], [1.75, 4.22, 52.47], [0.26, 8.62, 51.12], [0.26, 5.44, 50.35], [0.26, 8.62, 49.13], [1.75, 5.44, 49.04], [1.75, 3.52, 49.1], [1.75, 7.36, 49.09], [0.26, 5.43, 47.78], [0.26, 8.62, 47.11], [0.26, 5.44, 45.81], [1.75, 8.62, 45.81], [1.75, 6.7, 45.82], [1.75, 4.17, 45.81], [0.26, 8.62, 44.52], [0.26, 5.44, 43.84], [0.26, 8.62, 42.55], [1.75, 5.44, 42.55], [1.75, 3.51, 42.55], [1.75, 7.36, 42.54], [0.26, 5.43, 41.25], [0.26, 8.62, 40.57], [0.26, 5.44, 39.24], [1.75, 8.62, 39.31], [1.75, 6.71, 39.28], [1.75, 4.18, 39.27], [0.27, 8.62, 37.99], [0.28, 5.52, 37.26], [0.26, 8.61, 36.08], [1.76, 5.42, 35.84], [1.71, 3.46, 35.89], [1.75, 7.4, 35.81], [0.21, 5.38, 34.68], [3.24, 2.26, 53.7], [3.24, 11.81, 52.26], [4.73, 2.25, 52.54], [4.73, 0.28, 52.49], [4.73, 10.59, 52.47], [3.24, 2.24, 51.12], [3.24, 11.82, 50.35], [3.24, 2.25, 49.13], [4.73, 11.81, 49.04], [4.73, 9.89, 49.1], [4.73, 0.98, 49.09], [3.24, 11.81, 47.78], [3.24, 2.25, 47.11], [3.24, 11.81, 45.81], [4.73, 2.25, 45.81], [4.73, 0.33, 45.82], [4.73, 10.55, 45.81], [3.24, 2.25, 44.52], [3.24, 11.81, 43.84], [3.24, 2.25, 42.55], [4.73, 11.81, 42.55], [4.73, 9.89, 42.55], [4.73, 0.99, 42.54], [3.24, 11.81, 41.25], [3.24, 2.25, 40.57], [3.24, 11.8, 39.24], [4.72, 2.25, 39.28], [4.73, 0.32, 39.24], [4.74, 10.54, 39.27], [3.22, 2.26, 37.96], [3.22, 11.7, 37.26], [3.25, 2.24, 35.95], [4.72, 11.8, 35.9], [4.75, 9.83, 35.82], [4.76, 0.98, 36.15], [3.26, 11.82, 34.69], [3.24, 8.63, 53.7], [3.24, 5.44, 52.26], [4.73, 8.62, 52.54], [4.73, 6.65, 52.49], [4.73, 4.22, 52.47], [3.24, 8.62, 51.12], [3.24, 5.44, 50.35], [3.24, 8.62, 49.13], [4.73, 5.44, 49.04], [4.73, 3.52, 49.1], [4.73, 7.36, 49.09], [3.24, 5.43, 47.78], [3.24, 8.62, 47.11], [3.24, 5.44, 45.81], [4.73, 8.62, 45.81], [4.73, 6.7, 45.82], [4.73, 4.17, 45.81], [3.24, 8.62, 44.52], [3.24, 5.44, 43.84], [3.24, 8.62, 42.55], [4.73, 5.44, 42.55], [4.73, 3.51, 42.55], [4.73, 7.36, 42.54], [3.24, 5.43, 41.25], [3.24, 8.62, 40.57], [3.24, 5.44, 39.25], [4.73, 8.62, 39.3], [4.73, 6.71, 39.26], [4.73, 4.18, 39.25], [3.24, 8.63, 37.97], [3.21, 5.5, 37.27], [3.24, 8.63, 36.05], [4.71, 5.43, 35.93], [4.76, 3.5, 36.12], [4.73, 7.4, 35.86], [3.27, 5.38, 34.7]], "largest_force_eV_per_A": 0.079}, "notes_on_the_results": {"warnings": ["CdGeAs₂'s bare levels, and so the dipole, are those of its partly filled plane, and may be far from a real surface's. So may the line-up, where the crystals hardly bond."]}, "run_times": ["structure search with the learned potential PET-MAD and D3 (224 atoms): 550 s on 16 vCPUs (Intel Xeon).", "r²SCAN+rVV10 potentials and edges of a bulk crystal in our DFT code, 2 runs (6 to 8 atoms): 3 to 8 s each on 16 vCPUs (AMD EPYC).", "HSE06 band edges of a bulk crystal in our DFT code, 2 runs (6 to 8 atoms): 5 to 21 s each on 16 vCPUs (AMD EPYC, Intel Xeon).", "r²SCAN+rVV10 relaxation of a slab in our DFT code, 3 runs (80 to 224 atoms): 149 to 1,936 s each on 16 vCPUs (AMD EPYC, Intel Xeon).", "r²SCAN+rVV10 single point of a slab in our DFT code, 3 runs (80 to 224 atoms): 65 to 355 s each on 16 vCPUs (AMD EPYC, Intel Xeon)."]}